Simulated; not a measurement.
{"formula": "Sc5Sn3Se", "space_group": "P6_3/mcm", "property": "magnetic ground state among collinear orders", "method": {"name": "r²SCAN", "program": "dft", "known_error": "On metals with no moment on V to Ni or in an f shell in our tests, it told rightly whether a magnet has a net moment or is an antiferromagnet in 4 of 7, gave moments to 7 of 18 that have no magnetic order, and made weak magnets' moments several times too large. Its competing phases and elements may have used any of our builds. Put on one zero, their energies agreed within 0.13 meV per atom in nine of ten, but about one magnetic run in fifty ended in another state."}, "notes": ["The values leave out spin–orbit coupling."], "values": {"magnetic_order": "none", "kind_of_order_is_decided_in_this_method": true, "net_moment_μB_per_formula_unit": 0.0}, "structure": {"cell": {"a": 8.566, "c": 6.342}, "sites": [["Sc", "4d", "1/3", "2/3", 0], ["Sc", "6g", 0.2517, 0, 0.25], ["Sn", "6g", 0.6012, 0, 0.25], ["Se", "2b", 0, 0, 0]], "relaxed_in": "r²SCAN", "starting_structure": "a guess, made by putting other elements into another crystal's structure, and relaxing or resizing it with learned potentials"}, "ground_state": {"method": "r²SCAN", "program": "dft", "energy_above_hull_meV_per_atom": 0}, "notes_on_the_results": {"notes": ["Weak moments appear on a coarse mesh of k-points, but the finest leaves only a net 0.43 μB in its cell of 18 atoms, which counts as a trace."]}}